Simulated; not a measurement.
{"material": "amorphous Ge₂₁Sb₁₉Si₁₂Te₃₈.₄Se₉.₆", "family": "chalcogenide glasses", "design": {"Ge": 21, "As": 0, "Sb": 19, "Si": 12, "Ga": 0, "chalcogens": {"Te": 80, "Se": 20}}, "nominal_atomic_percent": {"Ge": 21, "Sb": 19, "Si": 12, "Te": 38.4, "Se": 9.6}, "method": "One small cell of this glass, which a learned potential quenched from the melt. r²SCAN-D3 in the DFT code relaxed the atoms without spin, in a cell whose volume the potential had set, and HSE06 was run on the result. A gap lies between a cell's highest filled and lowest empty levels at Γ. The gap without tail states leaves about four orbitals per hundred atoms out of each band. The formation energy is from the elements' crystals, with no correction. The quench is many orders of magnitude faster than any real melt's, and the glass has no hydrogen or pores, so a deposited film may be denser or lighter. This composition may crystallise or unmix when it is really melted. In tests r²SCAN-D3 lowered the potential's resting cells by 20 to 75 meV/atom, so the potential's structures are approximate.", "check_against_measurements": "None of these values has been checked against measurements.", "atoms_in_the_cell": {"Ge": 17, "Sb": 14, "Se": 8, "Si": 9, "Te": 30}, "shows_crystalline_order": false, "formation_energy_ev_per_atom": 0.002, "r2scan_gap_ev": 0.72, "r2scan_gap_without_tail_states_ev": 1.094, "hse06_gap_ev": 1.015, "hse06_gap_without_tail_states_ev": 1.429, "relaxation": {"converged": true, "steps": 30, "energy_change_ev": -2.521, "largest_force_left_ev_per_angstrom": 0.044}, "structure_from_the_learned_potential": {"cubic_cell_side_angstrom": 13.627, "positions_angstrom": {"Ge": [[0.341, 0.081, 2.497], [4.429, 10.541, 12.095], [12.364, 0.86, 7.714], [13.372, 5.096, 12.123], [10.391, 2.589, 13.6], [3.798, 11.743, 7.803], [0.776, 6.44, 4.044], [9.136, 11.732, 13.527], [2.49, 12.92, 3.618], [10.084, 6.217, 0.326], [2.2, 8.149, 7.46], [5.822, 2.501, 12.028], [8.703, 7.99, 12.609], [11.2, 10.967, 12.371], [2.939, 11.637, 0.145], [5.949, 12.337, 11.117], [4.105, 0.513, 6.777]], "Sb": [[8.054, 0.26, 4.229], [0.645, 8.525, 0.983], [9.312, 3.674, 4.554], [9.638, 11.472, 8.164], [9.259, 3.198, 7.428], [12.212, 12.274, 4.171], [6.619, 11.821, 8.55], [5.249, 7.041, 5.941], [4.203, 0.718, 10.824], [8.753, 9.993, 3.316], [7.281, 4.41, 10.452], [6.41, 6.8, 11.82], [10.276, 13.498, 6.204], [9.852, 12.527, 2.421]], "Se": [[0.603, 11.016, 0.286], [9.089, 6.312, 4.357], [0.325, 7.396, 11.504], [2.341, 1.964, 7.611], [1.171, 9.05, 3.668], [7.042, 1.274, 0.098], [13.051, 13.093, 9.569], [12.369, 6.362, 5.484]], "Si": [[7.824, 13.312, 12.28], [3.204, 4.792, 11.115], [7.199, 5.845, 3.184], [0.725, 0.927, 6.366], [3.39, 8.346, 9.57], [11.512, 13.192, 11.271], [2.616, 7.08, 11.385], [12.051, 8.557, 5.917], [12.6, 9.686, 3.943]], "Te": [[4.134, 4.043, 13.334], [10.72, 4.707, 11.721], [7.445, 9.806, 0.552], [2.523, 10.679, 10.163], [9.624, 9.144, 6.459], [6.396, 1.001, 8.01], [8.557, 5.778, 8.213], [6.46, 3.843, 4.576], [1.351, 12.103, 5.946], [4.759, 4.431, 9.135], [7.684, 5.034, 0.839], [13.441, 9.229, 7.888], [0.146, 2.145, 4.229], [12.539, 1.039, 13.059], [0.587, 4.526, 0.944], [2.587, 5.882, 6.131], [4.232, 1.116, 4.222], [11.935, 3.353, 8.251], [5.383, 7.571, 3.182], [3.911, 9.66, 6.082], [3.998, 11.144, 2.451], [3.715, 8.056, 13.452], [9.345, 0.681, 10.453], [11.428, 8.762, 1.951], [11.642, 4.163, 1.929], [5.93, 8.458, 9.486], [2.84, 0.556, 13.314], [6.77, 11.492, 4.881], [1.101, 3.571, 10.494], [10.023, 9.258, 10.734]]}}, "structure_relaxed_by_dft": {"cubic_cell_side_angstrom": 13.627, "positions_angstrom": {"Ge": [[0.61, 0.58, 2.307], [4.717, 10.354, 12.077], [12.351, 1.0, 7.581], [13.341, 5.152, 12.082], [10.174, 2.591, 13.175], [4.258, 11.57, 8.01], [0.83, 6.138, 4.31], [9.212, 11.719, 13.419], [2.566, 13.048, 3.546], [10.146, 6.315, 0.392], [1.907, 8.169, 7.522], [5.762, 2.569, 12.291], [8.623, 7.976, 12.417], [11.112, 10.811, 12.026], [3.091, 11.508, 0.054], [5.855, 12.441, 11.314], [4.002, 0.326, 7.098]], "Sb": [[8.434, 0.173, 4.222], [0.629, 8.384, 0.767], [9.268, 3.611, 4.183], [10.464, 11.274, 7.921], [9.16, 3.22, 7.081], [12.661, 12.241, 3.777], [6.783, 11.994, 8.838], [5.853, 6.121, 6.681], [4.184, 0.845, 10.985], [8.605, 9.792, 3.338], [7.16, 4.314, 10.717], [6.224, 6.899, 11.707], [10.829, 13.24, 5.836], [9.991, 12.121, 2.382]], "Se": [[0.74, 10.883, 0.061], [9.428, 6.249, 3.998], [0.347, 7.442, 11.472], [2.29, 1.889, 7.749], [1.192, 8.672, 3.56], [7.027, 1.315, 0.322], [12.783, 13.208, 9.463], [12.429, 6.424, 5.768]], "Si": [[7.743, 13.395, 12.424], [3.163, 4.853, 11.306], [7.321, 6.027, 3.187], [0.753, 1.025, 6.322], [3.274, 8.321, 9.568], [11.205, 13.135, 11.196], [2.668, 7.152, 11.575], [12.028, 8.627, 5.927], [12.712, 9.56, 3.877]], "Te": [[4.041, 4.092, 13.557], [10.761, 4.901, 11.625], [7.432, 9.844, 0.423], [2.755, 10.815, 10.1], [9.554, 9.177, 6.248], [6.246, 1.098, 8.187], [8.615, 5.862, 7.73], [6.427, 3.938, 4.396], [1.325, 12.221, 5.793], [4.711, 4.28, 9.329], [7.583, 5.303, 0.757], [12.984, 9.845, 7.914], [0.096, 2.351, 4.297], [12.175, 0.847, 13.104], [0.337, 4.74, 0.964], [2.536, 5.834, 6.479], [4.461, 0.885, 4.612], [11.813, 3.49, 7.932], [5.843, 7.802, 4.197], [3.81, 9.715, 6.264], [3.925, 11.1, 2.491], [3.375, 7.726, 0.323], [9.13, 0.85, 10.535], [11.316, 9.012, 1.898], [11.419, 3.867, 1.696], [5.803, 8.225, 9.115], [2.706, 0.451, 13.376], [6.872, 11.629, 4.79], [1.099, 3.643, 10.502], [9.127, 9.748, 10.508]]}}, "run_times": ["a learned potential's quench at 0.5 K/ps in LAMMPS, 4 melts to a run, 4 runs (399 to 401 atoms): 6,908 to 7,629 s each on 4 vCPUs (AMD EPYC).", "a learned potential's quench of 6 small cells in LAMMPS (82 atoms): 263 s on 4 vCPUs (AMD EPYC).", "r²SCAN-D3 relaxation, 6 runs (78 to 83 atoms): 110 to 434 s each on 16 vCPUs (AMD EPYC, Intel Xeon).", "r²SCAN-D3 single point, 6 runs (78 to 83 atoms): 10 to 33 s each on 16 vCPUs (AMD EPYC, Intel Xeon).", "HSE06 single point, 6 runs (78 to 83 atoms): 27 to 58 s each on 16 vCPUs (AMD EPYC, Intel Xeon)."]}